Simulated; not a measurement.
{"series": "Clusters of 6 atoms on monolayer 1T-HfS₂", "what_changes": "the metal", "about": "These values are gathered from the members' own records, and the series may have further members that aren't given here. A pair of members is compared in the methods that have both. The methods disagree on it if two put it in opposite orders, each by more than any stated margin, and it's otherwise too close to tell if one is within that margin. Signs are counted likewise. A percentage is null where the mean size is within the margin. Agreement between methods doesn't show that they're right.", "quantities": [{"quantity": "heaped less flat, for the whole cluster (positive if flat is lower), in eV", "methods_and_checks": ["Slab DFT in our DFT code, on the lowest flat and heaped clusters that a search with learned potentials and DFT found. Each semilocal method relaxed those, and any hybrid's or VASP's values are single points. A positive binding is a gain. One that breaks or much stretches a bond of the slab counts as reacted, and is used only where no other was found, or where most clusters react. A cluster is heaped if an atom sits on top of others, or stands over 1.2 Å above one and clearly further from the slab, so an upright one counts. Any other is called flat, and can be tilted, puckered or even three-dimensional. Either may be a saddle. This method missed our own marks against measurements. In r²SCAN+rVV10, dimers' binding on metals had a median error of 47% (0.09 eV; always guessing the measured median gives 34%), too strong in 6 of 14, with the right sign in 10 of 11 changes over 0.1 eV. Lone atoms' binding, nearly all on metals, had a median error of 26% (0.53 eV; always guessing the measured median gives 15%), too strong in 21 of 26, with the right sign in 48 of 62 changes over 0.1 eV. Whether the flat cluster of six is the lower gave the observed wetting in 50 of 59 pairs, and wrongly said 'wets' in 9 and 'does not wet' in 0, while guessing that metals alone are wetted gets 50. No nitride, silica or passivated face was among these. The search can miss a form's lowest cluster, and the slab, its mesh or a sheet's cell can be too small. A search of twice the effort from another seed, on 25 random pairs whose surface mostly stays intact, ended over 0.1 eV lower for 8 of 129 structures and as much higher for 1 (by at most 1.2 eV, or 11% of that one's binding against free atoms). It found 6 forms that the first hadn't, and missed 3. With a denser mesh (and a metal one layer thicker) or a wider sheet, the binding per atom of 12 clusters of four against free atoms moved by at most 0.09 eV (2%). Heaped less flat moved by at most 0.11 eV (10% of its mean size), but for one case whose new search missed the lowest heap, by 2.0 eV."], "members": [{"member": "Ag", "note": "Its own record lists doubts.", "r²SCAN+rVV10": -0.46, "PBEsol": -0.6, "rev-vdW-DF2": -0.31, "HSE06+D3(BJ)": -0.4}, {"member": "Al", "note": "Its own record lists doubts.", "r²SCAN+rVV10": -0.06, "PBEsol": -0.21, "rev-vdW-DF2": 0.03}, {"member": "Au", "note": "Its flat form's atoms differ in height by 0.9 Å, so that form isn't a level layer. Its own record lists doubts.", "r²SCAN+rVV10": -0.07, "PBEsol": -0.11, "rev-vdW-DF2": -0.11, "HSE06+D3(BJ)": 0.23}, {"member": "Co", "note": "Its flat form's atoms differ in height by 1.9 Å, so that form isn't a level layer. A reacted structure lies 0.6 eV lower in r²SCAN+rVV10. Its own record lists doubts.", "r²SCAN+rVV10": -0.18, "PBEsol": 0.12, "rev-vdW-DF2": 0.09, "HSE06+D3(BJ)": -0.73}, {"member": "Cu", "note": "Its flat form's atoms differ in height by 1.4 Å, so that form isn't a level layer. Its own record lists doubts.", "r²SCAN+rVV10": -0.27, "PBEsol": -0.17, "rev-vdW-DF2": -0.28, "HSE06+D3(BJ)": -0.37}, {"member": "Fe", "note": "Its flat form's atoms differ in height by 1.8 Å, so that form isn't a level layer. A reacted structure lies 0.8 eV lower in r²SCAN+rVV10. Its own record lists doubts.", "r²SCAN+rVV10": -0.3, "PBEsol": -0.13, "rev-vdW-DF2": -0.09, "HSE06+D3(BJ)": -0.34}, {"member": "In", "note": "Its own record lists doubts.", "r²SCAN+rVV10": 0.39, "PBEsol": 0.34, "rev-vdW-DF2": 0.46, "HSE06+D3(BJ)": 0.49}, {"member": "Mg", "note": "Its flat form's atoms differ in height by 1.2 Å, so that form isn't a level layer. Its own record lists doubts.", "r²SCAN+rVV10": -0.54, "PBEsol": -0.61, "rev-vdW-DF2": -0.56, "HSE06+D3(BJ)": -0.55}, {"member": "Mn", "note": "Its flat form's atoms differ in height by 1.2 Å, so that form isn't a level layer. Its own record lists doubts.", "r²SCAN+rVV10": -0.55, "rev-vdW-DF2": -0.4, "HSE06+D3(BJ)": -0.36}, {"member": "Mo", "note": "Its flat form's atoms differ in height by 1.5 Å, so that form isn't a level layer. A reacted structure lies 1.5 eV lower in r²SCAN+rVV10. Its own record lists doubts.", "r²SCAN+rVV10": -1.8, "PBEsol": -1.87, "rev-vdW-DF2": -1.8, "HSE06+D3(BJ)": -1.4}, {"member": "Nb", "note": "A reacted structure lies 1.7 eV lower in r²SCAN+rVV10. Its own record lists doubts.", "r²SCAN+rVV10": -1.13, "PBEsol": -0.67, "rev-vdW-DF2": -0.91, "HSE06+D3(BJ)": -0.78}, {"member": "Ni", "note": "Its flat form's atoms differ in height by 1.4 Å, so that form isn't a level layer. A reacted structure lies 0.7 eV lower in r²SCAN+rVV10. Its own record lists doubts.", "r²SCAN+rVV10": 0.85, "PBEsol": 1.02, "rev-vdW-DF2": 0.71, "HSE06+D3(BJ)": 0.81}, {"member": "Pd", "note": "Its own record lists doubts.", "r²SCAN+rVV10": 0.09, "PBEsol": 0.31, "rev-vdW-DF2": 0.17, "HSE06+D3(BJ)": 0.17}, {"member": "Ru", "note": "Its flat form's atoms differ in height by 1.9 Å, so that form isn't a level layer. A reacted structure lies 2.3 eV lower in r²SCAN+rVV10. Its own record lists doubts.", "r²SCAN+rVV10": 0.04, "PBEsol": 0.0, "rev-vdW-DF2": 0.0, "HSE06+D3(BJ)": 0.04}, {"member": "Sb", "note": "Its flat form's atoms differ in height by 0.9 Å, so that form isn't a level layer. In PBEsol its lone adatom is another, from a wider search. Its own record lists doubts.", "r²SCAN+rVV10": -1.9, "PBEsol": -1.44, "rev-vdW-DF2": -1.4, "HSE06+D3(BJ)": -1.94}, {"member": "Sn", "note": "Its own record lists doubts.", "r²SCAN+rVV10": -0.64, "PBEsol": -0.31, "rev-vdW-DF2": -0.24, "HSE06+D3(BJ)": -0.39}, {"member": "Ta", "note": "A reacted structure lies 1.8 eV lower in r²SCAN+rVV10. Its own record lists doubts.", "r²SCAN+rVV10": -1.89, "PBEsol": -1.65, "rev-vdW-DF2": -1.89, "HSE06+D3(BJ)": -1.69}, {"member": "Ti", "note": "Its own record lists doubts.", "r²SCAN+rVV10": 0.02, "PBEsol": 0.3, "rev-vdW-DF2": -0.12, "HSE06+D3(BJ)": 0.23}, {"member": "W", "note": "Its flat form's atoms differ in height by 1.5 Å, so that form isn't a level layer. A reacted structure lies 1.7 eV lower in r²SCAN+rVV10. Its own record lists doubts.", "r²SCAN+rVV10": -2.91, "PBEsol": -2.93, "rev-vdW-DF2": -2.86, "HSE06+D3(BJ)": -2.73}, {"member": "Zn", "note": "Its own record lists doubts.", "r²SCAN+rVV10": 0.4, "rev-vdW-DF2": 0.46, "HSE06+D3(BJ)": 0.43}]}, {"quantity": "binding per atom, against lone adatoms, in eV", "methods_and_checks": ["Slab DFT in our DFT code, on the lowest flat and heaped clusters that a search with learned potentials and DFT found. Each semilocal method relaxed those, and any hybrid's or VASP's values are single points. A positive binding is a gain. One that breaks or much stretches a bond of the slab counts as reacted, and is used only where no other was found, or where most clusters react. A cluster is heaped if an atom sits on top of others, or stands over 1.2 Å above one and clearly further from the slab, so an upright one counts. Any other is called flat, and can be tilted, puckered or even three-dimensional. Either may be a saddle. This method missed our own marks against measurements. In r²SCAN+rVV10, dimers' binding on metals had a median error of 47% (0.09 eV; always guessing the measured median gives 34%), too strong in 6 of 14, with the right sign in 10 of 11 changes over 0.1 eV. Lone atoms' binding, nearly all on metals, had a median error of 26% (0.53 eV; always guessing the measured median gives 15%), too strong in 21 of 26, with the right sign in 48 of 62 changes over 0.1 eV. Whether the flat cluster of six is the lower gave the observed wetting in 50 of 59 pairs, and wrongly said 'wets' in 9 and 'does not wet' in 0, while guessing that metals alone are wetted gets 50. No nitride, silica or passivated face was among these. The search can miss a form's lowest cluster, and the slab, its mesh or a sheet's cell can be too small. A search of twice the effort from another seed, on 25 random pairs whose surface mostly stays intact, ended over 0.1 eV lower for 8 of 129 structures and as much higher for 1 (by at most 1.2 eV, or 11% of that one's binding against free atoms). It found 6 forms that the first hadn't, and missed 3. With a denser mesh (and a metal one layer thicker) or a wider sheet, the binding per atom of 12 clusters of four against free atoms moved by at most 0.09 eV (2%). Heaped less flat moved by at most 0.11 eV (10% of its mean size), but for one case whose new search missed the lowest heap, by 2.0 eV."], "members": [{"member": "Ag", "note": "Its own record lists doubts.", "r²SCAN+rVV10": 0.55, "PBEsol": 0.39, "rev-vdW-DF2": 0.5, "HSE06+D3(BJ)": 0.5}, {"member": "Al", "note": "Its own record lists doubts.", "r²SCAN+rVV10": 0.15, "PBEsol": -0.05, "rev-vdW-DF2": -0.1, "HSE06+D3(BJ)": 0.15}, {"member": "Au", "note": "Its flat form's atoms differ in height by 0.9 Å, so that form isn't a level layer. Its own record lists doubts.", "r²SCAN+rVV10": 1.27, "PBEsol": 0.77, "rev-vdW-DF2": 1.12, "HSE06+D3(BJ)": 1.25}, {"member": "Co", "note": "Its flat form's atoms differ in height by 1.9 Å, so that form isn't a level layer. A reacted structure lies 0.6 eV lower in r²SCAN+rVV10. Its own record lists doubts.", "r²SCAN+rVV10": -0.19, "PBEsol": -0.25, "rev-vdW-DF2": -0.16, "HSE06+D3(BJ)": -0.15}, {"member": "Cu", "note": "Its flat form's atoms differ in height by 1.4 Å, so that form isn't a level layer. Its own record lists doubts.", "r²SCAN+rVV10": -0.14, "PBEsol": -0.39, "rev-vdW-DF2": -0.13, "HSE06+D3(BJ)": -0.05}, {"member": "Fe", "note": "Its flat form's atoms differ in height by 1.8 Å, so that form isn't a level layer. A reacted structure lies 0.8 eV lower in r²SCAN+rVV10. Its own record lists doubts.", "r²SCAN+rVV10": -0.33, "PBEsol": -0.34, "rev-vdW-DF2": -0.28, "HSE06+D3(BJ)": -0.3}, {"member": "In", "note": "Its own record lists doubts.", "r²SCAN+rVV10": -0.21, "PBEsol": -0.26, "HSE06+D3(BJ)": -0.18}, {"member": "Mg", "note": "Its flat form's atoms differ in height by 1.2 Å, so that form isn't a level layer. Its own record lists doubts.", "r²SCAN+rVV10": -0.1, "PBEsol": -0.26, "rev-vdW-DF2": -0.14, "HSE06+D3(BJ)": 0.12}, {"member": "Mn", "note": "Its flat form's atoms differ in height by 1.2 Å, so that form isn't a level layer. Its own record lists doubts.", "r²SCAN+rVV10": -0.1, "HSE06+D3(BJ)": -0.05}, {"member": "Mo", "note": "Its flat form's atoms differ in height by 1.5 Å, so that form isn't a level layer. A reacted structure lies 1.5 eV lower in r²SCAN+rVV10. Its own record lists doubts.", "r²SCAN+rVV10": 0.53, "PBEsol": 0.36, "rev-vdW-DF2": 0.49, "HSE06+D3(BJ)": 0.27}, {"member": "Nb", "note": "A reacted structure lies 1.7 eV lower in r²SCAN+rVV10. Its own record lists doubts.", "r²SCAN+rVV10": 0.45, "PBEsol": 0.32, "rev-vdW-DF2": 0.42, "HSE06+D3(BJ)": 0.34}, {"member": "Ni", "note": "Its flat form's atoms differ in height by 1.4 Å, so that form isn't a level layer. A reacted structure lies 0.7 eV lower in r²SCAN+rVV10. Its own record lists doubts.", "r²SCAN+rVV10": -0.42, "PBEsol": -0.48, "rev-vdW-DF2": -0.43, "HSE06+D3(BJ)": -0.44}, {"member": "Pd", "note": "Its own record lists doubts.", "r²SCAN+rVV10": -0.27, "PBEsol": -0.37, "rev-vdW-DF2": -0.28}, {"member": "Re", "note": "Its flat form's atoms differ in height by 0.9 Å, so that form isn't a level layer. A reacted structure lies 1.1 eV lower in r²SCAN+rVV10. Its own record lists doubts.", "r²SCAN+rVV10": 1.15, "PBEsol": 0.92, "rev-vdW-DF2": 1.11, "HSE06+D3(BJ)": 0.98}, {"member": "Ru", "note": "Its flat form's atoms differ in height by 1.9 Å, so that form isn't a level layer. A reacted structure lies 2.3 eV lower in r²SCAN+rVV10. Its own record lists doubts.", "r²SCAN+rVV10": -0.01, "PBEsol": 0.15, "rev-vdW-DF2": 0.21, "HSE06+D3(BJ)": -0.16}, {"member": "Sb", "note": "Its flat form's atoms differ in height by 0.9 Å, so that form isn't a level layer. In PBEsol its lone adatom is another, from a wider search. Its own record lists doubts.", "r²SCAN+rVV10": 1.87, "PBEsol": 1.64, "rev-vdW-DF2": 1.73, "HSE06+D3(BJ)": 1.77}, {"member": "Sn", "note": "Its own record lists doubts.", "r²SCAN+rVV10": 0.79, "PBEsol": 0.3, "rev-vdW-DF2": 0.45, "HSE06+D3(BJ)": 0.91}, {"member": "Ta", "note": "A reacted structure lies 1.8 eV lower in r²SCAN+rVV10. Its own record lists doubts.", "r²SCAN+rVV10": 0.82, "PBEsol": 0.6, "rev-vdW-DF2": 0.72, "HSE06+D3(BJ)": 0.76}, {"member": "Ti", "note": "Its own record lists doubts.", "r²SCAN+rVV10": -0.19, "PBEsol": -0.14, "rev-vdW-DF2": -0.12, "HSE06+D3(BJ)": -0.15}, {"member": "W", "note": "Its flat form's atoms differ in height by 1.5 Å, so that form isn't a level layer. A reacted structure lies 1.7 eV lower in r²SCAN+rVV10. Its own record lists doubts.", "r²SCAN+rVV10": 0.99, "PBEsol": 0.8, "rev-vdW-DF2": 0.93, "HSE06+D3(BJ)": 0.83}, {"member": "Zn", "note": "Its own record lists doubts.", "r²SCAN+rVV10": 0.65, "PBEsol": 0.6, "rev-vdW-DF2": 0.38, "HSE06+D3(BJ)": 0.37}]}, {"quantity": "energy per atom over the bulk metal, in eV", "methods_and_checks": ["Slab DFT in our DFT code, on the lowest flat and heaped clusters that a search with learned potentials and DFT found. Each semilocal method relaxed those, and any hybrid's or VASP's values are single points. A positive binding is a gain. One that breaks or much stretches a bond of the slab counts as reacted, and is used only where no other was found, or where most clusters react. A cluster is heaped if an atom sits on top of others, or stands over 1.2 Å above one and clearly further from the slab, so an upright one counts. Any other is called flat, and can be tilted, puckered or even three-dimensional. Either may be a saddle. This method missed our own marks against measurements. In r²SCAN+rVV10, dimers' binding on metals had a median error of 47% (0.09 eV; always guessing the measured median gives 34%), too strong in 6 of 14, with the right sign in 10 of 11 changes over 0.1 eV. Lone atoms' binding, nearly all on metals, had a median error of 26% (0.53 eV; always guessing the measured median gives 15%), too strong in 21 of 26, with the right sign in 48 of 62 changes over 0.1 eV. Whether the flat cluster of six is the lower gave the observed wetting in 50 of 59 pairs, and wrongly said 'wets' in 9 and 'does not wet' in 0, while guessing that metals alone are wetted gets 50. No nitride, silica or passivated face was among these. The search can miss a form's lowest cluster, and the slab, its mesh or a sheet's cell can be too small. A search of twice the effort from another seed, on 25 random pairs whose surface mostly stays intact, ended over 0.1 eV lower for 8 of 129 structures and as much higher for 1 (by at most 1.2 eV, or 11% of that one's binding against free atoms). It found 6 forms that the first hadn't, and missed 3. With a denser mesh (and a metal one layer thicker) or a wider sheet, the binding per atom of 12 clusters of four against free atoms moved by at most 0.09 eV (2%). Heaped less flat moved by at most 0.11 eV (10% of its mean size), but for one case whose new search missed the lowest heap, by 2.0 eV."], "members": [{"member": "Ag", "note": "Its own record lists doubts.", "r²SCAN+rVV10": 1.14, "PBEsol": 1.01, "rev-vdW-DF2": 0.96}, {"member": "Al", "note": "Its own record lists doubts.", "r²SCAN+rVV10": 1.21, "PBEsol": 1.01, "rev-vdW-DF2": 0.91}, {"member": "Au", "note": "Its flat form's atoms differ in height by 0.9 Å, so that form isn't a level layer. Its own record lists doubts.", "r²SCAN+rVV10": 1.31, "PBEsol": 1.17, "rev-vdW-DF2": 1.09}, {"member": "Co", "note": "Its flat form's atoms differ in height by 1.9 Å, so that form isn't a level layer. A reacted structure lies 0.6 eV lower in r²SCAN+rVV10. Its own record lists doubts.", "r²SCAN+rVV10": 1.54, "PBEsol": 1.21, "rev-vdW-DF2": 1.34}, {"member": "Cu", "note": "Its flat form's atoms differ in height by 1.4 Å, so that form isn't a level layer. Its own record lists doubts.", "r²SCAN+rVV10": 1.36, "PBEsol": 1.19, "rev-vdW-DF2": 1.15}, {"member": "Fe", "note": "Its flat form's atoms differ in height by 1.8 Å, so that form isn't a level layer. A reacted structure lies 0.8 eV lower in r²SCAN+rVV10. Its own record lists doubts.", "r²SCAN+rVV10": 1.6, "PBEsol": 1.33, "rev-vdW-DF2": 1.42}, {"member": "Mg", "note": "Its flat form's atoms differ in height by 1.2 Å, so that form isn't a level layer. Its own record lists doubts.", "r²SCAN+rVV10": 0.4, "PBEsol": 0.23, "rev-vdW-DF2": 0.17}, {"member": "Mo", "note": "Its flat form's atoms differ in height by 1.5 Å, so that form isn't a level layer. A reacted structure lies 1.5 eV lower in r²SCAN+rVV10. Its own record lists doubts.", "r²SCAN+rVV10": 2.38, "PBEsol": 2.13, "rev-vdW-DF2": 2.18}, {"member": "Nb", "note": "A reacted structure lies 1.7 eV lower in r²SCAN+rVV10. Its own record lists doubts.", "r²SCAN+rVV10": 1.85, "PBEsol": 1.6, "rev-vdW-DF2": 1.7}, {"member": "Ni", "note": "Its flat form's atoms differ in height by 1.4 Å, so that form isn't a level layer. A reacted structure lies 0.7 eV lower in r²SCAN+rVV10. Its own record lists doubts.", "r²SCAN+rVV10": 1.05, "PBEsol": 0.69, "rev-vdW-DF2": 0.86}, {"member": "Pd", "note": "Its own record lists doubts.", "r²SCAN+rVV10": 1.04, "PBEsol": 0.78, "rev-vdW-DF2": 0.9}, {"member": "Re", "note": "Its flat form's atoms differ in height by 0.9 Å, so that form isn't a level layer. A reacted structure lies 1.1 eV lower in r²SCAN+rVV10. Its own record lists doubts.", "r²SCAN+rVV10": 2.96, "PBEsol": 2.7, "rev-vdW-DF2": 2.69}, {"member": "Ru", "note": "Its flat form's atoms differ in height by 1.9 Å, so that form isn't a level layer. A reacted structure lies 2.3 eV lower in r²SCAN+rVV10. Its own record lists doubts.", "r²SCAN+rVV10": 2.14, "PBEsol": 1.92, "rev-vdW-DF2": 2.04}, {"member": "Ta", "note": "A reacted structure lies 1.8 eV lower in r²SCAN+rVV10. Its own record lists doubts.", "r²SCAN+rVV10": 2.31, "PBEsol": 1.98, "rev-vdW-DF2": 2.06}, {"member": "Ti", "note": "Its own record lists doubts.", "r²SCAN+rVV10": 0.92, "PBEsol": 0.63, "rev-vdW-DF2": 0.81}, {"member": "W", "note": "Its flat form's atoms differ in height by 1.5 Å, so that form isn't a level layer. A reacted structure lies 1.7 eV lower in r²SCAN+rVV10. Its own record lists doubts.", "r²SCAN+rVV10": 3.02, "PBEsol": 2.67, "rev-vdW-DF2": 2.7}, {"member": "Zn", "note": "Its own record lists doubts.", "r²SCAN+rVV10": 0.86, "PBEsol": 0.75, "rev-vdW-DF2": 0.56}], "agreement": {"margin": 0.04, "all methods": {"on_each_member's_sign": {"agree": 17, "disagree": 0}, "on_each_pair's_order": {"agree": 125, "disagree": 3, "too_close_to_tell": 8}}, "PBEsol against r²SCAN+rVV10": {"on_each_member's_sign": {"agree": 17, "disagree": 0}, "on_each_pair's_order": {"agree": 127, "disagree": 2, "too_close_to_tell": 7}, "mean_difference": -0.241, "mean_absolute_difference_as_percent_of_the_mean_size": 15.1, "mean_absolute_difference_in_changes_between_members_as_percent_of_their_mean_size": 10.7}, "rev-vdW-DF2 against r²SCAN+rVV10": {"on_each_member's_sign": {"agree": 17, "disagree": 0}, "on_each_pair's_order": {"agree": 131, "disagree": 1, "too_close_to_tell": 4}, "mean_difference": -0.209, "mean_absolute_difference_as_percent_of_the_mean_size": 13.1, "mean_absolute_difference_in_changes_between_members_as_percent_of_their_mean_size": 8.8}}}]}